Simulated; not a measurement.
{"series": "Adsorption of compounds of Al on InP(100)-(2×2), ending in P dimers with one H each", "what_changes": "the ligands", "about": "These values are gathered from the members' own records, and the series may have further members that aren't given here. A pair of members is compared in the methods that have both. The methods disagree on it if two put it in opposite orders, each by more than any stated margin, and it's otherwise too close to tell if one is within that margin. Signs are counted likewise. A percentage is null where the mean size is within the margin. Agreement between methods doesn't show that they're right.", "quantities": [{"quantity": "adsorption energy, in eV", "methods_and_checks": ["Plane-wave PAW DFT, with one adsorbate in a periodic slab's cell. A learned potential proposed the poses, r²SCAN+rVV10 relaxed the best, and the other functionals took its lowest structure, which they relaxed again on metals and left as it was elsewhere, so another form may be lower in them. Each value is for the lowest structure found in which the adsorbate stays whole, counted from the clean slab and the free adsorbate, and is negative for binding. A member that reacted in every start, or in effect in its lowest structure, is missing. Reactions weren't searched for and no barrier was calculated, so a member with no remark on a lower product may be only metastable too. Members can also differ in their cell, as each one's coverage shows, and unlike surfaces in their slab's thickness and in how fully they're ended."], "members": [{"member": "AlCl3", "note": "0.7 per nm²; Al bonded to the surface's P at 2.39 Å; counted from the monomer, though its vapour can be largely dimers; its class is unchecked against measurements", "r²SCAN+rVV10": -1.83, "rev-vdW-DF2": -1.64, "RPBE-D3": -1.69, "HSE06-D3": -2.08, "ωB97M-V": -1.89}, {"member": "AlMe2Cl", "note": "0.7 per nm²; Al bonded to the surface's P at 2.47 Å; counted from the monomer, though its vapour can be largely dimers; the search also met a lower product of a reaction, at -2.14 eV in r²SCAN+rVV10; its class is unchecked against measurements", "r²SCAN+rVV10": -1.41, "rev-vdW-DF2": -1.25, "RPBE-D3": -1.27, "HSE06-D3": -1.61, "ωB97M-V": -1.44}, {"member": "AlMe3", "note": "0.7 per nm²; Al bonded to the surface's P at 2.51 Å; counted from the monomer, though its vapour can be largely dimers; the search also met a lower product of a reaction, at -2.12 eV in r²SCAN+rVV10; its class is unchecked against measurements", "r²SCAN+rVV10": -1.11, "rev-vdW-DF2": -0.97, "RPBE-D3": -1.01, "HSE06-D3": -1.28, "ωB97M-V": -1.13}], "agreement": {"margin": 0.05, "all methods": {"on_each_member's_sign": {"agree": 3, "disagree": 0}, "on_each_pair's_order": {"agree": 3, "disagree": 0}}, "rev-vdW-DF2 against r²SCAN+rVV10": {"on_each_member's_sign": {"agree": 3, "disagree": 0}, "on_each_pair's_order": {"agree": 3, "disagree": 0}, "mean_difference": 0.163, "mean_absolute_difference_as_percent_of_the_mean_size": 11.3, "mean_absolute_difference_in_changes_between_members_as_percent_of_their_mean_size": 6.9}, "RPBE-D3 against r²SCAN+rVV10": {"on_each_member's_sign": {"agree": 3, "disagree": 0}, "on_each_pair's_order": {"agree": 3, "disagree": 0}, "mean_difference": 0.127, "mean_absolute_difference_as_percent_of_the_mean_size": 8.7, "mean_absolute_difference_in_changes_between_members_as_percent_of_their_mean_size": 5.6}, "HSE06-D3 against r²SCAN+rVV10": {"on_each_member's_sign": {"agree": 3, "disagree": 0}, "on_each_pair's_order": {"agree": 3, "disagree": 0}, "mean_difference": -0.207, "mean_absolute_difference_as_percent_of_the_mean_size": 14.3, "mean_absolute_difference_in_changes_between_members_as_percent_of_their_mean_size": 11.1}, "ωB97M-V against r²SCAN+rVV10": {"on_each_member's_sign": {"agree": 3, "disagree": 0}, "on_each_pair's_order": {"agree": 3, "disagree": 0}, "mean_difference": -0.0367, "mean_absolute_difference_as_percent_of_the_mean_size": 2.5, "mean_absolute_difference_in_changes_between_members_as_percent_of_their_mean_size": 5.6}}}]}